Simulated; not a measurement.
{"title": "Diffusion of Ta through IrO₂, as an interstitial", "series": ["Guests in IrO₂, between the sites", "Ta in conducting borides, oxides and phosphides, between the sites"], "method": "Plane-wave PAW DFT in our DFT code, in a neutral periodic cell of the ideal crystal, of fixed size, at 0 K, with no zero-point energy or spin–orbit coupling. The learned potential PET-MAD-S 1.6 proposed starting structures, and gives none of the values. r²SCAN relaxed them with quicker settings: a 2×2×2 k-mesh, a smearing of 0.2 eV, coarser grids, larger cores for a host's late metals, and plane waves that fade out around 390 eV. r²SCAN's energies are single points at those structures, on a 5×5×5 mesh (interpolated from a coarser one) with that cutoff at 570 eV and a search for lower electronic and magnetic states, and are extrapolated from a smearing of 0.1 eV to none. PBEsol, RPBE and optB86b-vdW gave single points on the coarse mesh, with spin only where r²SCAN has moments and with those structures stretched to each one's own lattice, and take r²SCAN's correction for the mesh. Tantalum has 13 valence electrons.", "search": "The potential found 11 forms and tried 49 paths between them. r²SCAN then made 17 relaxations, screened the saddles that could matter by single points, and made 9 climbing-image elastic bands, from bent starts. No saddle's vibrations were calculated. The search lets the guest push out a host atom that stays near, but adds no other defect to the ideal crystal. This is diffusion through the perfect lattice, while in a real film grain boundaries are often much faster.", "definitions": "The migration barrier is the highest saddle of the lowest path found on which the guest can travel without end, over the defect's lowest form. The highest saddle over the guest's own element is the solution energy plus the barrier. The guest comes from body-centred cubic Ta. A relaxation volume is by how much the defect would swell the crystal at a fixed shape (which the bulk modulus also assumes), and directions are on the conventional cell's three axes.", "known_errors": "Interstitials' barriers in compounds haven't been checked against measurements. In tests, a final mesh 1.6 times as dense moved 9 barriers by 0.01 eV on average (0.4% of their size, and 0.03 eV at most), and 21 vacancies' formation energies by 0.03 eV on average (1.4% of their size, and 0.13 eV at most). Cells of twice the size moved 14 barriers by 0.09 eV on average (3.0% of their size, and 0.39 eV at most), and 12 vacancies' formation energies by 0.07 eV on average (2.3% of their size, and 0.29 eV at most). VASP in our DFT code's place moved 7 barriers by 0.01 eV on average (0.3% of their size, and 0.02 eV at most), and 4 vacancies' formation energies by 0.01 eV on average (0.3% of their size, and 0.02 eV at most). The search can miss a lower path or form. Of 53 routes that a test searched again, twice as hard and with other potentials, 4 ended with a saddle or a resting form over 0.1 eV lower, and 2 with one that much higher, by up to 23% of the barrier. ", "doubts": ["Some of these results are doubtful; see the notes after them."], "host": {"name": "IrO₂", "structure": "rutile", "space_group": "P4_2/mnm (136)", "r²SCAN lattice constants, Å": [4.488, 4.488, 3.161], "r²SCAN bulk modulus, GPa": 305, "supercell": "144 sites, at least 12.69 Å from their images", "formation energy, eV per atom": {"r²SCAN": -0.95, "PBEsol": -0.88, "RPBE": -0.61, "optB86b-vdW": -0.95}, "r²SCAN mean Bader charges, e": {"Ir": 1.86, "O": -0.93}, "r²SCAN chemical potentials, in eV from the pure elements'": {"Ir-rich": {"Ir": 0.0, "O": -1.43}, "O-rich": {"Ir": -2.86, "O": 0.0}}}, "values": {"migration barrier, eV": {"r²SCAN": 0.77, "PBEsol": 0.88, "RPBE": 0.68, "optB86b-vdW": 0.83}, "solution energy, eV": {"r²SCAN": -0.24, "PBEsol": 0.44, "RPBE": 0.32, "optB86b-vdW": 0.2}, "highest saddle over the guest's own element, eV": {"r²SCAN": 0.53, "PBEsol": 1.32, "RPBE": 1.0, "optB86b-vdW": 1.04}, "directions": "That barrier is for travel along [0 0 1] or any equivalent.", "migration barrier in all three dimensions, eV": {"r²SCAN": 1.15, "PBEsol": 1.13, "RPBE": 0.92, "optB86b-vdW": 1.07}, "agreement": "r²SCAN, PBEsol, RPBE and optB86b-vdW put the migration barrier from 0.68 to 0.88 eV, a spread of 26% of r²SCAN's value."}, "rates": {"about": "Each is log₁₀ of a rate in s⁻¹, as ν exp(−E/kT) with that functional's energy. ν is 2.9 THz, the frequency in a sine-shaped well of the limiting hop's r²SCAN height, length and mass. That leaves out the entropy and the number of equivalent hops, which can add two or more decades, and an error of 0.1 eV is 0.75 decades at 400 °C.", "one interstitial's passages over the highest saddle": {"100 °C": {"r²SCAN": 2.1, "PBEsol": 0.6, "RPBE": 3.3, "optB86b-vdW": 1.2}, "400 °C": {"r²SCAN": 6.7, "PBEsol": 5.9, "RPBE": 7.4, "optB86b-vdW": 6.2}, "800 °C": {"r²SCAN": 8.8, "PBEsol": 8.3, "RPBE": 9.3, "optB86b-vdW": 8.5}}}, "the lowest form, in r²SCAN": {"form": "The guest lies off the sites, 1.63 Å from the nearest.", "guest's nearest atoms' distances, Å": {"O": [2.04, 2.04, 2.13, 2.13, 2.13, 2.13], "Ir": [2.5, 2.5]}, "guest's Bader charge, e": 2.5, "guest's Bader volume, Å³": 9.1, "guest's moment, μB": 0.0, "relaxation volume, Å³": 14.7, "atoms around the guest (x y z from it, Å)": "O -1.20 -1.65 0.00; O 1.20 1.64 0.00; O 1.28 -0.72 1.54; O -1.28 0.71 1.54; O -1.28 0.71 -1.54; O 1.28 -0.72 -1.54; Ir 2.50 0.02 0.00; Ir -2.50 -0.02 0.00; Ir 0.05 2.29 1.59; Ir 0.05 2.29 -1.59; Ir -0.05 -2.30 1.59; Ir -0.05 -2.30 -1.59; O -0.84 3.11 0.00; O 0.84 -3.12 0.00"}, "the highest saddle, in r²SCAN": {"on a hop in which": "the guest moves 1.58 Å", "guest's nearest atoms' distances, Å": {"O": [1.98, 1.98, 1.98, 1.99], "Ir": [2.54, 2.54, 2.54, 2.54]}, "guest's Bader charge, e": 2.44, "guest's Bader volume, Å³": 9.8, "guest's moment, μB": 0.0, "relaxation volume, Å³": 18.0, "atoms around the guest (x y z from it, Å)": "O -0.98 -1.50 -0.85; O -1.50 0.98 0.85; O 0.98 1.50 -0.85; O 1.50 -0.98 0.85; Ir -2.40 0.03 -0.81; Ir -0.03 -2.40 0.81; Ir 2.40 -0.03 -0.81; Ir 0.03 2.40 0.81; O -1.39 0.87 -2.38; O -0.87 -1.39 2.38; O 1.39 -0.87 -2.38; O 0.87 1.39 2.38; Ir 0.00 -2.31 -2.42; Ir -2.31 0.00 2.42; Ir 0.00 2.31 -2.42; Ir 2.31 0.00 2.42; O -3.18 -0.84 0.81; O 0.84 -3.18 -0.81; O -0.84 3.18 -0.81; O 3.18 0.84 0.81"}, "path": {"about": "Energies here are r²SCAN's with the quicker settings, over form A, which is the lowest with the final ones. These hops can be repeated without end, and each round advances the guest by 1.58 Å along [0 0 1] on average.", "forms": {"A": {"energy, eV": 0.0, "form": "The guest lies off the sites, 1.63 Å from the nearest."}}, "hops": [{"from": "A", "to": "A", "in which": "the guest moves 1.58 Å", "top, eV": 0.76}]}, "notes_on_the_results": {"doubts": ["The final run for another saddle fell 0.18 eV into another electronic or magnetic state, and the atoms weren't relaxed again."]}, "run_times": ["r²SCAN relaxation of the perfect supercell, in our DFT code (144 atoms): 59 s on 16 vCPUs (AMD EPYC).", "r²SCAN single points at the full cutoff, on the fine mesh with a search for lower electronic states, and on the coarse mesh, in our DFT code, 5 runs (144 to 145 atoms): 539 to 2,235 s each on 32 vCPUs (AMD EPYC, Intel Xeon).", "single points in PBEsol, RPBE, optB86b-vdW, in our DFT code, 2 runs (144 to 145 atoms): 159 to 4,185 s each on 8 vCPUs (AMD EPYC, AMD EPYC 9755).", "relaxations of a reference crystal or molecule in each functional, in our DFT code, 8 runs (1 to 6 atoms): 8 to 46 s each on 8 vCPUs (AMD EPYC).", "a search for forms and paths with the learned potential PET-MAD-S 1.6, which only proposes structures (145 atoms): 2,200 s on 8 vCPUs (AMD EPYC).", "a stretch of the search for the lowest path, which is many r²SCAN relaxations and elastic bands, in our DFT code, 4 runs (145 atoms): 1,860 to 5,206 s each on 16 vCPUs (AMD EPYC, Intel Xeon)."]}